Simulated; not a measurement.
{"material": "P6₂22 TaGe₂(0001) on R-3m Ca₂PI(0001)", "family": "metals on semiconductors and insulators", "design": {"substrate": "Ca2PI", "film": "TaGe2", "fit": 1}, "method": "One abrupt interface between two stoichiometric slabs in vacuum, at 0 K, with the film strained to the substrate. Indices are on the axes of each space group's standard setting. Each crystal was relaxed beforehand in r²SCAN+rVV10 in VASP. The learned potential PET-MAD ranked its faces and endings, and with D3 chose the arrangement, and but for magnetic metals and some other magnets set the film's thinning and inner displacements and each slab's far face, which DFT holds as they are. r²SCAN+rVV10 in our DFT code (PAW, 480 eV, dipole correction) relaxed up to 6 Å on each side of the interface, and the same atoms of each slab alone, for up to three pairs of endings. The values are those of the pair with the highest work of separation less the cost of its two cuts, which is the potential's less what the bare slabs gain in DFT. Band edges are those of the unstrained bulk crystals in HSE06, plus any spin–orbit shift from r²SCAN in VASP, lined up by the atoms' potentials in each slab's middle, and followed to the interface along any field there.", "check_against_measurements": {"summary": "The barriers were compared with published measurements on 249 pairs, whatever face was measured and with a pair's two barriers related by its measured gap, and were 0.45 eV off for electrons and 0.53 for holes (root mean square), with the largest misses on wide gaps. Their differences between two substrates under one metal beat predicting none, though for electrons only narrowly without the gaps of over 5 eV, but those between two metals on one substrate didn't: they were 0.44 eV off against 0.38, though 70% of those measured at 0.2 eV or more had the right sign. The works were compared with those of 62 pairs, mostly from liquid drops on ceramics or glass and then raised by 28% (the median by which the solid metals' calculated surface energies exceed their liquids' measured surface tensions), and were 0.76 J/m² too high on average, most of all on nitrides, SiC and diamond, and their differences were worse than predicting none (1.04 against 0.54 J/m²). The dipole is unchecked. Where two metals' barriers were calculated to differ by 0.65 eV or more, the measured difference was typically a third of that, so a ranking of metals is the calculation's, and may not hold in real contacts. The 25 electron barriers that were calculated at 0.6 eV or less, with 1.5 eV or more for holes, were 0.5 eV too low on average. About a fifth of the library was added after this comparison: most of its magnets, ordered alloys and semimetals, every crystal of over 24 atoms, and those with Pr, Nd or a noble gas. Eleven electron barriers with those metals, seven of them Cr's, were then 0.77 eV off, or 0.43 without Cr on BN, which was 2.2 eV too low. Three more were stopped unfinished.", "properties": {"electron barrier": {"bar": "missed, with an error in a change of substrate of 0.63 eV, against a bar of 0.40 and 1.31 for predicting no change", "least_change_taken_as_resolved": "0.65 eV"}, "hole barrier": {"bar": "missed, with an error in a change of substrate of 0.80 eV, against a bar of 0.40 and 1.71 for predicting no change", "least_change_taken_as_resolved": "0.8 eV"}}, "failed": {"a barrier's change between two metals on one substrate": "an error of 0.44 eV, against a bar of 0.40 and 0.38 for predicting no change", "work of separation": "an error in a change of 1.04 J/m², against a bar of 0.45 and 0.54 for predicting no change"}}, "known_limit": "Against measurements of liquid metals on crystals with a gap, this method's works of separation did worse than predicting no change. They are those of ideal, clean faces, and can be many times the measured ones, above all on diamond, SiC and nitrides. Our DFT code often warns that a k-mesh, which is shifted off Γ, lacks the crystal's symmetry. For 107 bulk crystals with that warning, the HSE06 gaps were within 0.1 eV of VASP's. Its effect on the slabs is untested.", "warnings": ["Nothing tests how far the two crystals would react in time, or whether this interface could be grown. Other faces, endings or oxygen contents can give very different values."], "caution": "Some of these results are doubtful; see the notes after them.", "substrate": {"formula": "Ca2PI", "space_group": "R-3m", "lattice_lengths_A": [4.289, 4.289, 22.14], "face": "(0001)", "cells_in_the_ending": 2, "outer_planes_before_relaxing": "I, Ca₂ at 2.3 Å", "on_the_relaxed_bare_face": "each element's outermost atom lies at a depth of 0.0 Å for I, 2.1 Å for Ca and 3.4 Å for P", "hse06_gap_eV": 2.32, "r2scan_rvv10_gap_without_spin_orbit_coupling_eV": 1.91, "spin_orbit_coupling_included": true, "bare_ionisation_energy_eV": 5.37, "bare_electron_affinity_eV": 3.05}, "film": {"formula": "TaGe2", "space_group": "P6_222", "lattice_lengths_A": [4.948, 4.948, 6.731], "face": "(0001)", "cells_in_the_ending": 1, "outer_planes_before_relaxing": "TaGe₂, TaGe₂ at 2.2 Å", "on_the_relaxed_bare_face": "each element's outermost atom lies at a depth of 0.0 Å for Ge and 0.7 Å for Ta", "note": "The lattice lengths are the unstrained crystal's, and the bare levels the strained film's.", "bare_work_function_eV": 4.46}, "fit": "3 cells of TaGe₂(0001) on 4 of Ca₂PI(0001), with [01-10] along [1-210], in 63.7 Å² and 102 atoms; the film is strained by +0.1% and +0.1% in the plane and +0.1% along its normal", "values": {"electron_barrier_eV": 0.53, "hole_barrier_eV": 1.8, "work_of_separation_J_per_m2": 0.43, "shortest_distance_across_A": 2.88, "interface_dipole_eV": 0.89}, "standard_errors": {}, "definitions": {"electron_barrier_eV": "The substrate's conduction edge less the Fermi level.", "hole_barrier_eV": "The Fermi level less the substrate's valence edge.", "work_of_separation_J_per_m2": "The energy to part the interface into two relaxed slabs, with the film still strained.", "shortest_distance_across_A": "The shortest distance between an atom of the substrate and one of the film.", "interface_dipole_eV": "How far joining raises the film's levels against the substrate's, from where a common vacuum level puts them."}, "search": ["the learned potential PET-MAD, with D3's dispersion, relaxed 30 placings, and has a work of separation of 0.59 J/m² for this one", "Ca₂PI(0001) is made neutral by a partly filled outer plane, and ends, before relaxing and in 2 cells of its face, in I, Ca₂ at 2.3 Å", "TaGe₂ ends, before relaxing and in one cell of its face, in TaGe₂, TaGe₂ at 2.2 Å", "TaGe₂ is chiral, and the search may have laid it in either hand"], "other_endings": [], "bonding": "shortest distance across 2.88 Å (Ta–I, the film's atom first); contacts within 1.17 times their covalent radii and 0.7 Å of both atoms' shortest: Ta–I 3.1 per nm² at 2.88–2.93 Å", "structure": {"cell_A": [[-8.578, 0.0, 0.0], [4.289, -7.429, 0.0], [0.0, 0.0, 50.4]], "symbols": "I Ca Ca P P Ca Ca I I Ca Ca P P Ca Ca I I Ca Ca P P Ca Ca I I Ca Ca P P Ca Ca I I Ca Ca P P Ca Ca I I Ca Ca P P Ca Ca I Ta Ge Ge Ta Ge Ge Ta Ge Ge Ta Ge Ge Ta Ge Ge Ta Ge Ge Ta Ge Ge Ta Ge Ge Ta Ge Ge Ta Ge Ge Ta Ge Ge Ta Ge Ge Ta Ge Ge Ta Ge Ge Ta Ge Ge Ta Ge Ge Ta Ge Ge Ta Ge Ge", "substrate_atoms": 48, "positions_from_the_learned_potential_A": [[-0.13, -2.55, 7.34], [-2.04, -3.66, 9.57], [-0.14, -0.08, 9.39], [-0.01, -4.96, 11.01], [-4.29, -4.95, 10.78], [-2.2, -6.23, 12.25], [0.05, -2.45, 12.33], [2.14, -3.71, 14.57], [-2.14, -3.71, 14.57], [0.0, -4.95, 16.85], [-4.29, -4.95, 16.85], [-0.0, -2.48, 18.26], [-2.14, -6.19, 18.26], [-2.14, -3.71, 19.66], [2.14, -3.71, 19.66], [-4.29, -4.95, 21.95], [-0.0, -4.95, 21.95], [-0.0, -2.48, 24.2], [-2.15, -6.18, 24.17], [-6.42, -3.72, 25.64], [-2.16, -3.72, 25.65], [-2.16, -1.22, 27.0], [-4.29, -4.95, 27.0], [0.04, -2.46, 29.05], [2.02, -6.26, 7.34], [0.1, -7.37, 9.57], [2.01, -3.8, 9.39], [-2.15, -1.25, 11.01], [-6.43, -1.24, 10.78], [-4.34, -2.51, 12.25], [2.19, -6.17, 12.33], [-0.0, -0.0, 14.57], [-4.29, -0.0, 14.57], [-2.14, -1.24, 16.85], [-6.43, -1.24, 16.85], [2.14, -6.19, 18.26], [-4.29, -2.48, 18.26], [-4.29, -0.0, 19.66], [-0.0, -0.0, 19.66], [-6.43, -1.24, 21.95], [-2.14, -1.24, 21.95], [2.15, -6.18, 24.17], [-4.28, -2.48, 24.17], [-4.29, -7.4, 25.64], [0.0, -7.42, 25.48], [0.0, -4.97, 27.0], [-6.42, -1.22, 26.98], [-4.31, -0.02, 29.11], [-4.28, -7.42, 42.8], [-5.68, -4.95, 43.06], [1.41, -2.46, 43.05], [2.15, -6.18, 40.72], [-3.53, -6.15, 40.71], [-0.74, -1.26, 40.72], [-4.28, -4.94, 38.48], [-2.84, -7.4, 38.49], [-1.43, -0.02, 38.49], [-4.28, -7.42, 36.25], [-5.71, -4.92, 36.24], [-7.14, -2.49, 36.23], [2.14, -6.19, 34.04], [-3.54, -6.21, 34.0], [-0.75, -1.18, 34.0], [-4.28, -4.95, 31.89], [-2.89, -7.39, 31.72], [2.89, -7.39, 31.7], [-4.28, -2.47, 42.8], [-1.39, -7.43, 43.06], [-2.88, -4.93, 43.05], [-6.42, -1.23, 40.72], [-3.53, -1.2, 40.71], [-5.03, -3.74, 40.72], [0.01, -7.42, 38.48], [-2.84, -2.45, 38.49], [-5.72, -2.49, 38.49], [-4.28, -2.47, 36.25], [-1.42, -7.4, 36.24], [-2.85, -4.97, 36.24], [-6.42, -1.23, 34.02], [-3.52, -1.28, 34.01], [-5.02, -3.68, 34.0], [-4.29, -0.0, 31.93], [-2.88, -2.5, 31.7], [-5.68, -2.49, 31.72], [0.01, -4.94, 42.8], [-1.39, -2.47, 43.06], [1.41, -7.41, 43.05], [-2.13, -3.71, 40.72], [0.76, -3.68, 40.71], [-0.74, -6.22, 40.72], [0.01, -2.47, 38.48], [1.45, -4.92, 38.49], [-1.43, -4.97, 38.49], [0.01, -4.95, 36.25], [-1.41, -2.45, 36.24], [-2.86, -0.02, 36.24], [-2.13, -3.7, 34.04], [0.77, -3.75, 34.0], [-0.75, -6.13, 34.01], [0.02, -2.46, 31.91], [1.44, -4.96, 31.7], [-1.42, -4.93, 31.71]], "relaxed_positions_A": [[-0.13, -2.55, 7.34], [-2.04, -3.66, 9.57], [-0.14, -0.08, 9.39], [-0.01, -4.96, 11.01], [-4.29, -4.95, 10.78], [-2.2, -6.23, 12.25], [0.05, -2.45, 12.33], [2.14, -3.71, 14.57], [-2.14, -3.71, 14.57], [0.0, -4.95, 16.85], [-4.29, -4.95, 16.85], [0.0, -2.48, 18.26], [-2.14, -6.19, 18.26], [-2.14, -3.71, 19.66], [2.14, -3.71, 19.66], [-4.29, -4.95, 21.95], [0.0, -4.95, 21.95], [-0.01, -2.48, 24.27], [-2.15, -6.18, 24.22], [-6.41, -3.74, 25.66], [-2.17, -3.73, 25.69], [-2.16, -1.23, 27.09], [-4.29, -4.96, 27.07], [0.1, -2.48, 29.06], [2.02, -6.26, 7.34], [0.1, -7.37, 9.57], [2.01, -3.8, 9.39], [-2.15, -1.25, 11.01], [-6.43, -1.24, 10.78], [-4.34, -2.51, 12.25], [2.19, -6.17, 12.33], [0.0, 0.0, 14.57], [-4.29, 0.0, 14.57], [-2.14, -1.24, 16.85], [-6.43, -1.24, 16.85], [2.14, -6.19, 18.26], [-4.29, -2.48, 18.26], [-4.29, 0.0, 19.66], [0.0, 0.0, 19.66], [-6.43, -1.24, 21.95], [-2.14, -1.24, 21.95], [2.16, -6.19, 24.21], [-4.28, -2.49, 24.21], [-4.3, -7.4, 25.68], [0.01, -7.43, 25.49], [0.01, -4.98, 27.05], [-6.41, -1.23, 27.02], [-4.39, 0.0, 29.13], [-4.29, -7.44, 43.0], [-5.7, -4.97, 43.26], [1.39, -2.48, 43.25], [2.14, -6.21, 40.92], [-3.55, -6.18, 40.92], [-0.76, -1.29, 40.92], [-4.3, -4.97, 38.69], [-2.86, -7.42, 38.69], [-1.45, -0.04, 38.69], [-4.3, -7.45, 36.45], [-5.74, -4.94, 36.44], [-7.17, -2.52, 36.44], [2.14, -6.19, 34.21], [-3.53, -6.27, 34.19], [-0.82, -1.2, 34.05], [-4.3, -4.98, 32.12], [-3.1, -7.55, 31.88], [2.62, -7.05, 31.58], [-4.29, -2.49, 43.0], [-1.41, -7.45, 43.26], [-2.9, -4.96, 43.25], [-6.44, -1.26, 40.92], [-3.55, -1.23, 40.92], [-5.05, -3.76, 40.92], [-0.01, -7.44, 38.69], [-2.86, -2.47, 38.69], [-5.74, -2.52, 38.69], [-4.3, -2.48, 36.45], [-1.43, -7.41, 36.45], [-2.86, -4.99, 36.44], [-6.44, -1.25, 34.27], [-3.49, -1.31, 34.06], [-5.06, -3.67, 34.19], [-4.33, 0.04, 32.01], [-2.64, -2.92, 31.56], [-5.5, -2.4, 31.88], [-0.01, -4.97, 43.0], [-1.41, -2.5, 43.26], [1.39, -7.43, 43.25], [-2.15, -3.73, 40.92], [0.74, -3.7, 40.92], [-0.76, -6.24, 40.92], [-0.01, -2.49, 38.69], [1.43, -4.94, 38.69], [-1.45, -4.99, 38.69], [-0.01, -4.97, 36.44], [-1.44, -2.44, 36.4], [-2.86, -0.06, 36.4], [-2.15, -3.74, 34.22], [0.75, -3.75, 34.16], [-0.76, -6.19, 34.16], [0.01, -2.56, 31.99], [1.54, -4.77, 31.79], [-1.54, -5.17, 31.79]], "largest_force_eV_per_A": 0.064}, "notes_on_the_results": {"warnings": ["Ca₂PI's bare levels, and so the dipole, are those of its partly filled plane, and may be far from a real surface's. So may the line-up, where the crystals hardly bond.", "The joined cell has rearranged, moving an atom of I in Ca₂PI by 2.6 Å, and another search could end elsewhere."]}, "run_times": ["structure search with the learned potential PET-MAD and D3 (102 atoms): 195 s on 16 vCPUs (AMD EPYC).", "r²SCAN+rVV10 potentials and edges of a bulk crystal in our DFT code (4 atoms): 6 s on 16 vCPUs (AMD EPYC).", "HSE06 band edges of a bulk crystal in our DFT code (4 atoms): 7 s on 16 vCPUs (AMD EPYC).", "r²SCAN+rVV10 relaxation of a slab in our DFT code, 3 runs (48 to 102 atoms): 77 to 552 s each on 16 vCPUs (AMD EPYC).", "r²SCAN+rVV10 single point of a slab in our DFT code, 3 runs (48 to 102 atoms): 38 to 248 s each on 16 vCPUs (AMD EPYC, Intel Xeon)."]}